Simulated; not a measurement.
{"property": "how strain changes a point defect's energies", "host": "α-quartz", "formula": "SiO2", "defect": "P on a site of Si paired with S on a site of O", "symbol": "P_Si–S_O", "method": "Plane-wave PAW DFT, in a supercell of 144 sites with one k-point away from Γ, Gaussian smearing of 0.01 eV and no symmetry, at 0 K and without vibrations, dispersion or spin–orbit coupling. Each charge starts from its own lowest site, structure and spin, which a search of many sites, rebonded shapes and random moves had found in r²SCAN and HSE06, without strain and with an older build. HSE06 relaxed the atoms to 0.005 eV/Å without strain, and to 0.01 at each strain of the series. DD-r²SCAN and r²SCAN each moved the atoms again, without strain. Each method has its own lattice and elastic constants, and its cutoff's middle is 510 eV in HSE06, 570 eV in DD-r²SCAN and 570 eV in r²SCAN. DD-r²SCAN is a dielectric-dependent global hybrid on r²SCAN, whose 41.7% of exact exchange is the inverse of r²SCAN's optical permittivity. G₀W₀ gives only the slope of the host's gap, on r²SCAN's orbitals and lattice and among 4×4×2 k-points, and warned that its gap or screening isn't converged. Each relaxed cell was searched for lower electronic states, with an open shell's net spin held. A strained one starts from the unstrained structure and magnetic order, so another form may come lower under strain. Dipoles come from the stress less the perfect supercell's, averaged over the defect's own symmetry. Charged formation energies have Kumagai and Oba's correction, with r²SCAN's static permittivity and its slope in the strain. Their dipoles take the band edge's own slope, in place of the program's estimated offset.", "known_error": "Against measurements, and as a share of their mean size, HSE06 missed the volumes of 12 dopants in Si, Ge, GaAs and diamond by 20% on average, the pressure shifts of 16 levels in Si, Ge, GaAs and InP by 19%, and the traceless dipoles of 6 defects in Si and diamond by 26%, with every clear sign right. Most of those levels' shifts are largely the band's own. No other host was checked, and so no oxide or nitride.", "definitions": "Strain and stress are positive in tension. The conventional cell's a lies along x and its b in the plane of x and y, and tensors are listed as xx, yy, zz, yz, xz and xy. The elastic dipole is minus the formation energy's slope in the strain, with the atoms' chemical potentials fixed. The relaxation volume is that energy's slope in the pressure, where 1 Å³ is 6.24 meV/GPa. It's the crystal's change of volume at a fixed number of sites. An atom's listed neighbours are only its nearest, and may leave out bonds that are over about a tenth longer. A charged defect's values depend on where its electrons go, and have the Fermi level tied to the valence band's top unless they name the conduction band. Where a strain splits either edge, dipoles and slopes take its mean, while the series takes the highest valence state and the lowest conduction one. Under biaxial strain the crystal is a film on the named plane with a free face, and under uniaxial stress a bar along the named direction with free sides, both by linear elasticity. Slopes are for the printed orientation under each equivalent plane or direction. The series takes at each sign the one that lowers the energy most, as if the defect could turn. Each charge is oriented and turned by itself, so the difference of two charges' printed slopes needn't be a level's. The values hold only for the printed form and its copies under the host's symmetry. Any form on an unlike site or along an unlike bond wasn't strained, though it can lie close in energy and have slopes of the other sign.", "notes": ["In this host relaxation volumes, and the slopes that follow from them, can depend on the supercell's size. In r²SCAN a larger supercell changed 5 of 14 tested states' relaxation volumes in this host by 12 to 26%.", "A charged state's volume from the pressure series' energies is rough in this host. A level that involves a strongly relaxed state can depend on the cell. ", "At the charge +2: In the search this pair lay above its separated parts at every Fermi level, so it isn't bound, and would last only while they can't move.", "All the methods share a supercell and k-point that needn't have the host's symmetry. Where an unpaired electron has nearly equal orbitals to choose from, that can pick one or turn the dipole.", "The series has no value for the charge -1 at a biaxial strain of +2%, since the whole supercell distorted, so the strained host may not be stable around it."], "host_crystal": {"space_group": "P3_221", "a_b_c_Å": {"HSE06": [4.982, 4.982, 5.467], "DD-r²SCAN": [4.904, 4.904, 5.392], "r²SCAN": [4.919, 4.919, 5.416]}, "volume_per_atom_Å3": {"HSE06": 13.06, "DD-r²SCAN": 12.48, "r²SCAN": 12.61}, "bulk_modulus_GPa": {"HSE06": 32, "DD-r²SCAN": 36, "r²SCAN": 38}, "elastic_constants_in_HSE06_GPa": {"C11": 87, "C12": -3, "C13": 7, "C14": 20, "C24": -20, "C33": 94, "C44": 55, "C56": 20, "C66": 45}, "band_gap_eV": {"HSE06": 7.7, "DD-r²SCAN": 10.63, "r²SCAN": 6.61}, "gap_under_pressure_meV_per_GPa": {"HSE06": 105.0, "DD-r²SCAN": 129.0, "r²SCAN": 93.1, "G₀W₀": 77.2}, "dipole_to_add_per_unit_charge_for_the_conduction_band_in_HSE06_eV": [3.5, 3.5, 3.0, 0.0, 0.0, 0.0]}, "states": [{"charge": 2, "net_spin_μB": 1, "structure_in_HSE06": {"point_group_within_0.04_Å": "1", "in_words": "One P has 3 O at 1.50 to 1.51 Å and 1 S at 2.10 Å, and lies 0.25 Å from a site of Si, which in the perfect crystal has 4 neighbours at a mean 1.61 Å. One S has 1 P at 2.10 Å and 1 Si at 2.26 Å, and lies 0.67 Å from a site of O, which in the perfect crystal has 2 neighbours at a mean 1.61 Å. The host's other largest moves are O by 0.40 Å, Si by 0.36 Å and O by 0.31 Å. The largest moments, in μB, are 0.75 on S.", "nearest_atoms_Å": ["P 0.53 0.58 -0.72", "S -0.59 -0.54 0.66", "O 1.78 0.88 0.07", "O -0.12 1.85 -1.19", "O 0.67 -0.42 -1.84", "Si -2.50 0.45 1.36", "O -3.03 -0.88 2.00"]}, "Bader_charges_and_volumes_in_HSE06": "P +3.54 e and 4.0 Å³; S -0.45 e and 24.8 Å³; the perfect host's O -1.68 e and 18.2 Å³; the perfect host's Si +3.35 e and 2.7 Å³", "elastic_dipole_eV": {"HSE06": [1.7, -3.6, 0.2, 0.8, -3.3, 0.6], "DD-r²SCAN": [2.0, -3.1, 1.0, 0.6, -3.5, 0.5], "r²SCAN": [2.0, -2.7, 1.2, 0.4, -3.3, 0.5]}, "relaxation_volume_Å3": {"HSE06": -3.0, "DD-r²SCAN": -0.5, "r²SCAN": 0.3}, "relaxation_volume_with_the_Fermi_level_at_the_conduction_band_Å3": {"HSE06": 30.6, "DD-r²SCAN": 40.8, "r²SCAN": 30.2}, "slopes_of_the_formation_energy": {"meV_per_%_of_biaxial_strain": {"(0 0 1)": {"HSE06": 19, "DD-r²SCAN": 13, "r²SCAN": 10}}, "meV_per_%_of_strain_under_uniaxial_stress": {"[1 0 0]": {"HSE06": -16, "DD-r²SCAN": -21, "r²SCAN": -22}, "[1 1 0]": {"HSE06": 6, "DD-r²SCAN": 1, "r²SCAN": 2}, "[0 1 0]": {"HSE06": 37, "DD-r²SCAN": 37, "r²SCAN": 33}}}}, {"charge": 1, "net_spin_μB": 0, "structure_in_HSE06": {"point_group_within_0.1_Å": "1", "in_words": "One P has 3 O at 1.53 to 1.54 Å and 1 S at 2.00 Å, and lies 0.20 Å from a site of Si, which in the perfect crystal has 4 neighbours at a mean 1.61 Å. One S has 1 P at 2.00 Å and 1 Si at 2.14 Å, and lies 0.65 Å from a site of O, which in the perfect crystal has 2 neighbours at a mean 1.61 Å. The host's other largest moves are O by 0.42 Å and O by 0.36 Å.", "nearest_atoms_Å": ["P 0.53 0.57 -0.65", "S -0.58 -0.53 0.59", "O -0.07 1.88 -1.16", "O 0.78 -0.33 -1.87", "O 1.85 0.90 0.05", "Si -2.35 0.44 1.32", "O -2.96 -0.87 1.98"]}, "Bader_charges_and_volumes_in_HSE06": "P +3.46 e and 4.2 Å³; S -1.04 e and 27.3 Å³", "elastic_dipole_eV": {"HSE06": [4.0, -1.1, 1.5, 1.8, -3.6, 0.5], "DD-r²SCAN": [4.4, -0.6, 2.2, 1.7, -3.7, 0.6], "r²SCAN": [4.5, -0.2, 2.6, 1.4, -3.5, 0.5]}, "relaxation_volume_Å3": {"HSE06": 7.4, "DD-r²SCAN": 8.8, "r²SCAN": 9.5}, "relaxation_volume_with_the_Fermi_level_at_the_conduction_band_Å3": {"HSE06": 24.2, "DD-r²SCAN": 29.5, "r²SCAN": 24.4}, "slopes_of_the_formation_energy": {"meV_per_%_of_biaxial_strain": {"(0 0 1)": {"HSE06": -27, "DD-r²SCAN": -35, "r²SCAN": -37}}, "meV_per_%_of_strain_under_uniaxial_stress": {"[1 0 0]": {"HSE06": -33, "DD-r²SCAN": -37, "r²SCAN": -38}, "[1 1 0]": {"HSE06": -19, "DD-r²SCAN": -23, "r²SCAN": -20}, "[0 1 0]": {"HSE06": 14, "DD-r²SCAN": 15, "r²SCAN": 12}}}}, {"charge": -1, "net_spin_μB": 0, "structure_in_HSE06": {"point_group_within_0.1_Å": "1", "in_words": "One P has 3 O at 1.64 to 1.66 Å, and lies 0.31 Å from a site of Si, which in the perfect crystal has 4 neighbours at a mean 1.61 Å. One S lies between the sites, with 1 Si at 2.00 Å. One O lies between the sites, with 1 Si at 1.62 Å and 1 P at 1.66 Å. A site of O, which in the perfect crystal has 2 neighbours at a mean 1.61 Å, is empty, with 1 P at 1.30 Å and 1 Si at 1.64 Å from its middle. A site of O, which in the perfect crystal has 2 neighbours at a mean 1.61 Å, is empty, with 1 Si at 1.36 Å and 1 Si at 2.02 Å from its middle. A site of O, which in the perfect crystal has 2 neighbours at a mean 1.61 Å, is empty, with 1 Si at 1.36 Å and 1 Si at 1.70 Å from its middle. In all, the count of empty sites is 4, and that of guests and atoms off their own sites 5. The host's other largest moves are O by 0.50 Å, Si by 0.43 Å, O by 0.37 Å and Si by 0.36 Å.", "nearest_atoms_Å": ["O 0.56 1.00 -0.53", "O -3.39 -1.55 3.65", "P 0.37 -0.18 0.63", "O 2.80 2.36 -5.16", "S -0.68 -1.92 2.54", "Si -2.25 -0.72 2.83", "Si -3.75 -2.71 4.67", "Si 2.95 3.83 -4.52", "Si -0.77 1.65 -1.20", "O 0.61 -1.46 -0.36", "O 1.87 -0.09 1.27", "O -0.19 2.52 -2.42", "O 1.96 3.82 -3.26"]}, "Bader_charges_and_volumes_in_HSE06": "P +2.32 e and 12.8 Å³; S -1.38 e and 30.2 Å³; O -1.62 e and 16.3 Å³", "elastic_dipole_eV": {"HSE06": [4.8, 6.9, 9.4, -1.2, -1.2, 2.0], "DD-r²SCAN": [6.3, 9.3, 11.0, -1.8, -0.8, 1.3], "r²SCAN": [5.3, 8.7, 10.4, -3.1, -1.3, 0.8]}, "relaxation_volume_Å3": {"HSE06": 34.5, "DD-r²SCAN": 38.8, "r²SCAN": 33.2}, "relaxation_volume_with_the_Fermi_level_at_the_conduction_band_Å3": {"HSE06": 17.7, "DD-r²SCAN": 18.1, "r²SCAN": 18.3}, "slopes_of_the_formation_energy": {"meV_per_%_of_biaxial_strain": {"(0 0 1)": {"HSE06": -104, "DD-r²SCAN": -138, "r²SCAN": -116}}, "meV_per_%_of_strain_under_uniaxial_stress": {"[1 0 0]": {"HSE06": -43, "DD-r²SCAN": -49, "r²SCAN": -40}, "[1 1 0]": {"HSE06": -74, "DD-r²SCAN": -79, "r²SCAN": -64}, "[0 1 0]": {"HSE06": -31, "DD-r²SCAN": -49, "r²SCAN": -41}}}}], "levels": [{"transition": "(+2/+1)", "notes": ["In r²SCAN it lies outside the gap."], "above_the_valence_band_eV": {"HSE06": 0.03, "DD-r²SCAN": 1.67, "r²SCAN": -0.6}, "growth_of_its_distance_from_the_valence_band_meV_per_GPa": {"HSE06": 65, "DD-r²SCAN": 58, "r²SCAN": 57}, "growth_of_its_distance_from_the_conduction_band_meV_per_GPa": {"HSE06": 40, "DD-r²SCAN": 71, "r²SCAN": 36}}, {"transition": "(+1/-1)", "above_the_valence_band_eV": {"HSE06": 5.58, "DD-r²SCAN": 7.51, "r²SCAN": 4.78}, "growth_of_its_distance_from_the_valence_band_meV_per_GPa": {"HSE06": 85, "DD-r²SCAN": 93, "r²SCAN": 74}, "growth_of_its_distance_from_the_conduction_band_meV_per_GPa": {"HSE06": 20, "DD-r²SCAN": 36, "r²SCAN": 19}}], "agreement_of_the_methods": "Each of the defect's volumes and slopes has 3 methods. Of the 21 that aren't close to zero, they differ on the sign of 1 (the volume of the charge +2), and their range is a median 21% of the largest size. They agree on the order of the charges' volumes.", "series_in_HSE06": {"hydrostatic_pressure": {"volume_change_%": [-1.5, 0.0, 1.5], "pressure_GPa": [0.52, 0.0, -0.45], "band_gap_eV": [7.754, 7.702, 7.649], "charge_+2": {"change_in_formation_energy_meV": [-6, 0, 16], "the_same_at_the_conduction_band_meV": [97, 0, -90], "mean_distance_from_P_to_its_3_nearest_O_Å": [1.51, 1.51, 1.51], "mean_distance_from_S_to_its_1_nearest_P_Å": [2.099, 2.102, 2.105]}, "charge_+1": {"change_in_formation_energy_meV": [24, 0, -18], "the_same_at_the_conduction_band_meV": [76, 0, -71], "mean_distance_from_P_to_its_3_nearest_O_Å": [1.533, 1.533, 1.533], "mean_distance_from_S_to_its_1_nearest_P_Å": [1.999, 2.002, 2.004]}, "charge_-1": {"change_in_formation_energy_meV": [106, 0, -101], "mean_distance_from_P_to_its_3_nearest_O_Å": [1.645, 1.644, 1.643], "mean_distance_from_S_to_its_1_nearest_Si_Å": [2.001, 1.998, 1.996]}, "(+2/+1)_above_the_valence_band_eV": [0.064, 0.033, -0.001], "notes": ["At +1.5%, (+2/+1) lies in the valence band, so the charge +2 isn't stable in the gap there, though the supercell holds it."], "(+1/-1)_above_the_valence_band_eV": [5.623, 5.583, 5.541]}, "biaxial_strain_on_(0 0 1)": {"strain_%": [-2.0, -1.0, 0.0, 1.0, 2.0], "stress_GPa": [-1.82, -0.88, 0.0, 0.78, 1.53], "volume_change_per_unit_strain": 1.85, "band_gap_eV": [7.834, 7.768, 7.702, 7.633, 7.55], "rise_of_the_valence_top_beyond_its_mean_slope_meV": [-1, -1, 0, 4, 21], "charge_+2": {"change_in_formation_energy_meV": [-29, -16, 0, 26, 84], "the_same_at_the_conduction_band_meV": [234, 116, 0, -112, -221], "mean_distance_from_P_to_its_3_nearest_O_Å": [1.51, 1.51, 1.51, 1.51, 1.51], "mean_distance_from_S_to_its_1_nearest_P_Å": [2.094, 2.098, 2.102, 2.105, 2.108]}, "charge_+1": {"change_in_formation_energy_meV": [63, 30, 0, -23, -30], "the_same_at_the_conduction_band_meV": [195, 95, 0, -92, -183], "mean_distance_from_P_to_its_3_nearest_O_Å": [1.533, 1.533, 1.533, 1.533, 1.532], "mean_distance_from_S_to_its_1_nearest_P_Å": [1.996, 1.999, 2.002, 2.005, 2.008]}, "charge_-1": {"change_in_formation_energy_meV": [208, 105, 0, -102, null], "mean_distance_from_P_to_its_3_nearest_O_Å": [1.649, 1.646, 1.644, 1.641, null], "mean_distance_from_S_to_its_1_nearest_Si_Å": [2.008, 2.002, 1.998, 1.994, null]}, "(+2/+1)_above_the_valence_band_eV": [0.125, 0.078, 0.033, -0.016, -0.081], "notes": ["At +1% and +2%, (+2/+1) lies in the valence band, so the charge +2 isn't stable in the gap there, though the supercell holds it."], "(+1/-1)_above_the_valence_band_eV": [5.655, 5.62, 5.583, 5.543, null]}, "uniaxial_stress_along_[1 0 0]_unless_another_is_named": {"strain_%": [-1.0, 0.0, 1.0], "stress_GPa": [-0.8, 0.0, 0.8], "volume_change_per_unit_strain": 0.89, "band_gap_eV": [7.733, 7.702, 7.657], "rise_of_the_valence_top_beyond_its_mean_slope_meV": [0, 0, 13], "charge_+2": {"direction": ["[0 1 0]", null, "[1 0 0]"], "change_in_formation_energy_meV": [-36, 0, 9], "the_same_at_the_conduction_band_meV": [25, 0, -81], "mean_distance_from_P_to_its_3_nearest_O_Å": [1.51, 1.51, 1.51], "mean_distance_from_S_to_its_1_nearest_P_Å": [2.1, 2.102, 2.105]}, "charge_+1": {"direction": ["[0 1 0]", null, "[1 0 0]"], "change_in_formation_energy_meV": [-14, 0, -21], "the_same_at_the_conduction_band_meV": [17, 0, -66], "mean_distance_from_P_to_its_3_nearest_O_Å": [1.533, 1.533, 1.533], "mean_distance_from_S_to_its_1_nearest_P_Å": [2.0, 2.002, 2.004]}, "charge_-1": {"direction": ["[0 1 0]", null, "[1 1 0]"], "change_in_formation_energy_meV": [36, 0, -88], "mean_distance_from_P_to_its_3_nearest_O_Å": [1.644, 1.644, 1.643], "mean_distance_from_S_to_its_1_nearest_Si_Å": [2.0, 1.998, 1.998]}, "(+2/+1)_above_the_valence_band_eV": [0.056, 0.033, 0.003], "(+1/-1)_above_the_valence_band_eV": [5.608, 5.583, 5.549]}}, "run_times": ["HSE06 relaxation and search for lower states of the perfect supercell, in the DFT code (144 atoms): 24 s on one H200.", "HSE06 relaxation and search for lower states, in the DFT code, 3 runs (144 atoms): 27 to 35 s each on one H100.", "HSE06 relaxations and searches for lower states under strain of the perfect supercell, in the DFT code, 2 runs (144 atoms): 36 to 37 s each on one H100.", "HSE06 relaxations and searches for lower states under strain of the perfect supercell, in the DFT code, 3 runs (144 atoms): 38 to 68 s each on one H200.", "HSE06 relaxations and searches for lower states under strain, in the DFT code, 3 runs (144 atoms): 144 to 163 s each on one H100.", "DD-r²SCAN relaxation and search for lower states of the perfect supercell, in the DFT code (144 atoms): 47 s on one H200.", "DD-r²SCAN relaxation and search for lower states, in the DFT code, 3 runs (144 atoms): 38 to 45 s each on one H100.", "r²SCAN relaxation and search for lower states of the perfect supercell, in the DFT code (144 atoms): 97 s on 8 vCPUs (AMD EPYC).", "r²SCAN relaxation and search for lower states, in the DFT code, 3 runs (144 atoms): 142 to 210 s each on 8 vCPUs (AMD EPYC 9755)."]}